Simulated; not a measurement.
{"formula": "Cs3ScBi2", "space_group": "Ibam", "property": "band gap", "method": {"name": "HSE06, without phonons or spin–orbit coupling, but for the values that name the coupling", "program": "dft", "known_error": "In our tests on 56 compounds of Tl, Pb or Bi, HSE06 without spin–orbit coupling missed the measured gap by 0.5 eV on average, and was usually too wide."}, "notes": ["The change that spin–orbit coupling makes to the gap is from HSE06 made self-consistent with it.", "In our tests on 16 gaps under 4 eV, HSE06 with the coupling was 0.2 eV narrower than measured on average, and it can be 1 eV narrower in an ionic crystal.", "The remaining notes are on the crystal's structure and ground state.", "The ground state's two gaps alone don't show whether spin–orbit coupling has inverted the bands."], "caution": "Some of these results are doubtful; see the notes after them.", "values": {"band_gap_eV": 0.93, "gap_type": "direct", "valence_top_at": "Γ", "conduction_bottom_at": "Γ", "least_direct_gap_eV": 0.93, "band_gap_with_spin_orbit_eV": 0.74, "least_direct_gap_with_spin_orbit_eV": 0.74}, "structure": {"cell": {"a": 9.112, "b": 16.795, "c": 7.61}, "sites": [["Cs", "4a", 0, 0, 0.25], ["Cs", "8j", 0.2248, 0.321, 0], ["Sc", "4b", 0.5, 0, 0.25], ["Bi", "8j", 0.1791, 0.5932, 0]], "relaxed_in": "r²SCAN+rVV10", "starting_structure": "a guess, made by putting other elements into another crystal's structure, and relaxing or resizing it with learned potentials"}, "ground_state": {"method": "r²SCAN+rVV10", "program": "dft", "energy_above_hull_meV_per_atom": 0, "band_gap_eV": 0.71, "band_gap_with_spin_orbit_eV": 0.55, "magnetic_order": "none"}, "notes_on_the_results": {"notes": ["In so narrow a gap the coupling may have inverted the bands, which this calculation doesn't check."]}, "run_times": {"this_property": ["HSE06 single point with band energies (12 atoms, 32 k-points, bands at 1 k-point): 20 s on 32 vCPUs (AMD EPYC).", "HSE06 single point with band energies, 2 runs (12 atoms): 14 s (9 k-points, bands at 2 k-points) and 23 s (16 k-points, bands at 1 k-point) on 16 vCPUs (AMD EPYC).", "HSE06+SOC single point (12 atoms, 16 k-points): 86 s on 16 vCPUs (AMD EPYC).", "Together these used 43 vCPU-minutes."]}}